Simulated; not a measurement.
{"material": "amorphous Si₃N₄ on 4H-SiC(0001), slab 1 of 3", "what": "A dielectric film's permittivity, and the inverse capacitance of its ideal interface, calculated in r²SCAN+rVV10", "check_against_measurements": "Neither the interface capacitance nor the permittivity was checked against measurements on such a channel. On six capacitors the same method's interface capacitance failed its check, doing worse than guessing. So it is only this model interface's, and shouldn't be taken for a real device's.", "starting_cell": "A slab has 16 Å of the channel, at r²SCAN's lattice from VASP, under 13 Å of the insulator, in a cell of 57 Å² with vacuum on both sides. Hydrogen closes the channel's back, and one of its deep planes is held. The film is one small network of tetrahedra, which stands in for the glass but repeats with the cell. Its own bonds all join a cation to an anion, hydrogen closes its top, and the interface is abrupt, with no interlayer. The channel has 7 cut bonds. By our own rule, those of its less electronegative atoms go to the film's anions, and any others to its cations. 16 networks were annealed by switching bonds under a model of springs. The learned potential PET-MAD relaxed 12 of low energy, of which 11 kept their bonds. r²SCAN in our DFT code (PAW, 500 eV) relaxed the lowest 3 of those to 0.04 eV/Å. The runs that made it aren't among those below.", "relaxation": "r²SCAN+rVV10 in our DFT code relaxed that cell again, to 0.01 eV/Å, on r²SCAN's lattice, at which it leaves the channel in slight tension (about 0.6% in Ge), with no spin and with only its lowest 3 Å held. No atom moved more than 0.07 Å. It wasn't searched for unstable modes.", "with_frozen_ions": {"method": "r²SCAN+rVV10, with holes drawn in by a charged sheet over the film. The ions are frozen.", "program": "our DFT code", "no_value": "The gate changed the filling of the film's own levels by more than our limit, which is 2% of the added carriers. That says nothing of a real stack's leakage, since this functional's gaps are too narrow and the levels may belong to the film's cut faces."}, "structure": {"about": "As relaxed above.", "cell_in_the_plane_A": [[8.139, 0.0], [4.069, 7.048]], "symbols": "Si Si Si Si Si Si Si C C C C C C C Si Si Si Si Si Si Si C C C C C C C Si Si Si Si Si Si Si C C C C C C C Si Si Si Si Si Si Si C C C C C C C Si Si Si Si Si Si Si C C C C C C C Si Si Si Si Si Si Si C C C C C C C Si Si Si Si Si Si Si C C C C C C C H H H H H H H Si Si Si Si Si Si Si Si Si Si Si Si Si Si Si Si Si Si Si Si Si Si Si Si Si Si Si Si Si Si N N N N N N N N N N N N N N N N N N N N N N N N N N N N N N N N N N N N N N N N N N H H H H H H H", "positions_A": "8.12 0.04 23.24; 2.35 1.95 23.31; 5.31 1.01 23.26; 4.57 3.99 23.52; 7.56 3.06 23.24; 6.96 6.03 23.22; 9.87 5.01 23.36; 3.53 0.65 22.63; 2.89 3.67 22.75; 5.79 2.73 22.68; 5.19 5.68 22.73; 8.73 1.70 22.63; 8.15 4.72 22.64; 10.47 6.68 22.67; 3.51 0.66 20.77; 2.91 3.69 20.82; 5.79 2.71 20.80; 5.21 5.68 20.81; 8.73 1.69 20.77; 8.15 4.71 20.76; 10.46 6.70 20.78; 1.74 0.32 20.18; 4.06 2.36 20.16; 3.48 5.36 20.17; 6.97 1.35 20.18; 6.39 4.37 20.16; 9.31 3.37 20.15; 8.73 6.38 20.13; 1.74 0.33 18.28; 4.06 2.35 18.27; 3.49 5.37 18.27; 6.97 1.35 18.28; 6.39 4.37 18.27; 9.31 3.36 18.27; 8.72 6.38 18.26; 3.48 0.67 17.64; 2.91 3.69 17.63; 5.81 2.69 17.64; 5.23 5.71 17.64; 8.72 1.68 17.65; 8.14 4.70 17.63; 10.47 6.71 17.64; 3.49 0.67 15.75; 2.91 3.69 15.75; 5.81 2.69 15.75; 5.23 5.71 15.75; 8.72 1.68 15.76; 8.14 4.70 15.75; 10.47 6.71 15.75; 0.00 0.00 15.13; 2.32 2.01 15.13; 5.23 1.01 15.13; 4.65 4.03 15.12; 7.56 3.02 15.13; 6.97 6.04 15.13; 9.88 5.04 15.13; 4.07 7.05 13.24; 2.32 2.01 13.24; 5.23 1.01 13.24; 4.65 4.03 13.24; 7.56 3.02 13.24; 6.98 6.04 13.24; 9.88 5.04 13.24; 3.49 0.67 12.60; 2.91 3.69 12.60; 5.81 2.69 12.60; 5.23 5.71 12.60; 8.72 1.68 12.60; 8.14 4.70 12.60; 10.46 6.71 12.60; 3.49 0.67 10.72; 2.91 3.69 10.72; 5.81 2.69 10.72; 5.23 5.71 10.72; 8.72 1.68 10.72; 8.14 4.70 10.72; 10.46 6.71 10.72; 1.74 0.34 10.09; 4.07 2.35 10.09; 3.49 5.37 10.09; 6.98 1.34 10.09; 6.39 4.36 10.09; 9.30 3.36 10.09; 8.72 6.38 10.09; 1.74 0.34 8.20; 4.07 2.35 8.20; 3.49 5.37 8.20; 6.98 1.34 8.20; 6.39 4.36 8.20; 9.30 3.36 8.20; 8.72 6.38 8.20; 3.49 0.67 7.60; 2.91 3.69 7.60; 5.81 2.69 7.60; 5.23 5.71 7.60; 8.72 1.68 7.60; 8.14 4.70 7.60; 10.46 6.71 7.60; 3.49 0.67 6.50; 2.91 3.69 6.50; 5.81 2.69 6.50; 5.23 5.71 6.50; 8.72 1.68 6.50; 8.14 4.70 6.50; 10.46 6.71 6.50; 1.69 0.13 25.55; 7.22 5.76 32.16; 4.65 6.18 30.85; 6.00 0.51 37.70; 6.88 3.07 37.02; 2.64 1.16 27.88; 7.80 5.27 34.99; 4.17 1.88 25.71; 2.72 4.39 26.33; 3.18 3.53 31.14; 9.18 6.41 27.79; 9.58 3.26 35.96; 8.43 2.26 30.46; 7.98 0.27 27.99; 3.64 3.24 34.20; 9.91 5.99 30.96; 3.61 5.10 36.65; 7.96 4.76 25.56; 7.18 1.60 25.61; 5.11 5.86 34.05; 8.08 0.75 35.81; 7.52 0.83 32.81; 3.11 1.22 30.54; 7.44 5.33 29.54; 6.39 5.67 37.79; 5.45 1.15 34.99; 9.13 3.66 32.91; 8.48 3.26 27.86; 4.81 1.41 32.22; 2.79 0.71 35.82; 8.21 0.55 29.78; 7.50 1.83 27.30; 8.20 0.29 24.94; 2.58 1.54 25.00; 2.70 3.49 32.80; 3.28 5.15 30.63; 6.14 0.39 31.89; 1.41 0.12 27.21; 4.87 4.86 37.82; 3.41 0.39 32.02; 6.20 5.34 30.80; 5.66 1.86 36.60; 7.04 0.80 34.45; 8.94 4.09 34.57; 8.77 5.03 31.91; 4.20 0.91 27.17; 4.56 6.59 32.56; 5.58 1.22 24.97; 7.55 3.17 24.97; 2.78 2.36 35.40; 9.05 6.07 29.48; 8.29 6.95 35.21; 6.84 5.91 24.96; 2.52 0.31 37.47; 10.87 6.08 27.35; 7.83 3.53 29.43; 1.99 2.51 30.39; 8.14 4.95 27.29; 4.09 4.74 34.97; 9.67 4.90 25.10; 11.33 6.75 36.88; 1.35 0.04 35.19; 2.06 3.00 27.44; 4.93 2.21 33.74; 10.31 4.26 37.12; 2.82 0.21 29.27; 4.43 2.40 30.87; 8.14 2.34 32.21; 8.34 2.26 36.54; 7.10 4.73 36.49; 4.14 3.69 25.43; 6.65 5.22 33.68; 9.70 4.83 37.70; 2.92 0.86 38.22; 4.46 4.75 38.74; 7.01 5.45 39.12; 6.86 3.18 38.48; 6.40 1.07 39.01; 8.96 6.63 37.97"}, "run_times": ["r²SCAN+rVV10 relaxation of the stack in our DFT code (184 atoms): 143 s on 32 vCPUs (AMD EPYC).", "r²SCAN+rVV10 gating of the stack in our DFT code, with no result: 558 s on 16 vCPUs (AMD EPYC)."]}